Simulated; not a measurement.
{"series": "Adsorption of the methylaluminium chlorides on hydroxylated anatase TiO₂(001), with 4.7 terminal OH per nm², beyond DFT", "what_changes": "the number of Cl", "about": "These values are gathered from the members' own records, and the series may have further members that aren't given here. A pair of members is compared in the methods that have both. The methods disagree on it if two put it in opposite orders, each by more than any stated margin, and it's otherwise too close to tell if one is within that margin. Signs are counted likewise. A percentage is null where the mean size is within the margin. Agreement between methods doesn't show that they're right.", "quantities": [{"quantity": "adsorption energy, in eV", "methods_and_checks": ["Plane-wave PAW DFT, with one adsorbate in a periodic slab's cell. A learned potential proposed the poses, r²SCAN+rVV10 relaxed the best, and the other functionals took its lowest structure, which they relaxed again on metals and left as it was elsewhere, so another form may be lower in them. Each value is for the lowest structure found in which the adsorbate stays whole, counted from the clean slab and the free adsorbate, and is negative for binding. A member that reacted in every start, or in effect in its lowest structure, is missing. Reactions weren't searched for and no barrier was calculated, so a member with no remark on a lower product may be only metastable too. Members can also differ in their cell, as each one's coverage shows, and unlike surfaces in their slab's thickness and in how fully they're ended. The methods beyond DFT are single points on r²SCAN+rVV10's structures. The RPA takes the whole slab and PBEsol's orbitals, and rSE adds renormalised single excitations. A CCSD(T)-corrected value is RPA+rSE's on the slab, or failing that r²SCAN+rVV10's, plus CCSD(T)'s difference from it on a capped cluster."], "members": [{"member": "AlMe3", "note": "0.8 per nm²; Al bonded to the surface's O at 1.93 Å; counted from the monomer, though its vapour can be largely dimers; the search also met a lower product of a reaction, at -2.45 eV in r²SCAN+rVV10; that product may have a partly filled band, so its energy may depend more than usual on the coverage; in r²SCAN+rVV10 its class is unchecked against measurements; its own record has a doubt; in RPA+rSE its class is unchecked against measurements", "RPA+rSE": -1.36, "RPA": -1.18, "r²SCAN+rVV10": -1.37, "rev-vdW-DF2": -1.16, "RPBE-D3": -1.17, "HSE06-D3": -1.46, "ωB97M-V": -1.34}, {"member": "AlMe2Cl", "note": "0.8 per nm²; Al bonded to the surface's O at 1.88 Å, hydrogen-bonded; counted from the monomer, though its vapour can be largely dimers; the search also met a lower product of a reaction, at -2.24 eV in r²SCAN+rVV10; that product may have a partly filled band, so its energy may depend more than usual on the coverage; in r²SCAN+rVV10 its class is unchecked against measurements; its own record has a doubt; in RPA+rSE its class is unchecked against measurements", "RPA+rSE": -1.63, "RPA": -1.5, "r²SCAN+rVV10": -1.67, "rev-vdW-DF2": -1.46, "RPBE-D3": -1.45, "HSE06-D3": -1.79, "ωB97M-V": -1.64}, {"member": "AlCl3", "note": "0.8 per nm²; Al bonded to the surface's O at 1.81 Å, hydrogen-bonded; counted from the monomer, though its vapour can be largely dimers; in r²SCAN+rVV10 its class is unchecked against measurements; in RPA+rSE its class is unchecked against measurements", "RPA+rSE": -2.13, "RPA": -2.06, "r²SCAN+rVV10": -2.22, "rev-vdW-DF2": -2.0, "RPBE-D3": -1.97, "HSE06-D3": -2.39, "ωB97M-V": -2.2}], "agreement": {"margin": 0.05, "all methods": {"on_each_member's_sign": {"agree": 3, "disagree": 0}, "on_each_pair's_order": {"agree": 3, "disagree": 0}}, "RPA against RPA+rSE": {"on_each_member's_sign": {"agree": 3, "disagree": 0}, "on_each_pair's_order": {"agree": 3, "disagree": 0}, "mean_difference": 0.127, "mean_absolute_difference_as_percent_of_the_mean_size": 7.4, "mean_absolute_difference_in_changes_between_members_as_percent_of_their_mean_size": 14.3}, "r²SCAN+rVV10 against RPA+rSE": {"on_each_member's_sign": {"agree": 3, "disagree": 0}, "on_each_pair's_order": {"agree": 3, "disagree": 0}, "mean_difference": -0.0467, "mean_absolute_difference_as_percent_of_the_mean_size": 2.7, "mean_absolute_difference_in_changes_between_members_as_percent_of_their_mean_size": 10.4}, "rev-vdW-DF2 against RPA+rSE": {"on_each_member's_sign": {"agree": 3, "disagree": 0}, "on_each_pair's_order": {"agree": 3, "disagree": 0}, "mean_difference": 0.167, "mean_absolute_difference_as_percent_of_the_mean_size": 9.8, "mean_absolute_difference_in_changes_between_members_as_percent_of_their_mean_size": 9.1}, "RPBE-D3 against RPA+rSE": {"on_each_member's_sign": {"agree": 3, "disagree": 0}, "on_each_pair's_order": {"agree": 3, "disagree": 0}, "mean_difference": 0.177, "mean_absolute_difference_as_percent_of_the_mean_size": 10.4, "mean_absolute_difference_in_changes_between_members_as_percent_of_their_mean_size": 3.9}, "HSE06-D3 against RPA+rSE": {"on_each_member's_sign": {"agree": 3, "disagree": 0}, "on_each_pair's_order": {"agree": 3, "disagree": 0}, "mean_difference": -0.173, "mean_absolute_difference_as_percent_of_the_mean_size": 10.2, "mean_absolute_difference_in_changes_between_members_as_percent_of_their_mean_size": 20.8}, "ωB97M-V against RPA+rSE": {"on_each_member's_sign": {"agree": 3, "disagree": 0}, "on_each_pair's_order": {"agree": 3, "disagree": 0}, "mean_difference": -0.02, "mean_absolute_difference_as_percent_of_the_mean_size": 2.0, "mean_absolute_difference_in_changes_between_members_as_percent_of_their_mean_size": 11.7}}}]}